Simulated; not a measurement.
{"material": "Pm-3m ScPt₃(111) on Fm-3m HfO₂(111)", "family": "metals on semiconductors and insulators", "design": {"substrate": "HfO2 Fm-3m", "film": "ScPt3", "fit": 1}, "method": "One abrupt interface between two stoichiometric slabs in vacuum, at 0 K, with the film strained to the substrate. Indices are on the axes of each space group's standard setting. Each crystal was relaxed beforehand in r²SCAN+rVV10 in VASP. The learned potential PET-MAD ranked its faces and endings, and with D3 chose the arrangement, and but for magnetic metals and some other magnets set the film's thinning and inner displacements and each slab's far face, which DFT holds as they are. r²SCAN+rVV10 in our DFT code (PAW, 480 eV, dipole correction) relaxed up to 6 Å on each side of the interface, and the same atoms of each slab alone, for up to three pairs of endings. The values are those of the pair with the highest work of separation less the cost of its two cuts, which is the potential's less what the bare slabs gain in DFT. Band edges are those of the unstrained bulk crystals in HSE06, plus any spin–orbit shift from r²SCAN in VASP, lined up by the atoms' potentials in each slab's middle, and followed to the interface along any field there.", "check_against_measurements": {"summary": "The barriers were compared with published measurements on 249 pairs, whatever face was measured and with a pair's two barriers related by its measured gap, and were 0.45 eV off for electrons and 0.53 for holes (root mean square), with the largest misses on wide gaps. Their differences between two substrates under one metal beat predicting none, though for electrons only narrowly without the gaps of over 5 eV, but those between two metals on one substrate didn't: they were 0.44 eV off against 0.38, though 70% of those measured at 0.2 eV or more had the right sign. The works were compared with those of 62 pairs, mostly from liquid drops on ceramics or glass and then raised by 28% (the median by which the solid metals' calculated surface energies exceed their liquids' measured surface tensions), and were 0.76 J/m² too high on average, most of all on nitrides, SiC and diamond, and their differences were worse than predicting none (1.04 against 0.54 J/m²). The dipole is unchecked. Where two metals' barriers were calculated to differ by 0.65 eV or more, the measured difference was typically a third of that, so a ranking of metals is the calculation's, and may not hold in real contacts. The 25 electron barriers that were calculated at 0.6 eV or less, with 1.5 eV or more for holes, were 0.5 eV too low on average. About a fifth of the library was added after this comparison: most of its magnets, ordered alloys and semimetals, every crystal of over 24 atoms, and those with Pr, Nd or a noble gas. Eleven electron barriers with those metals, seven of them Cr's, were then 0.77 eV off, or 0.43 without Cr on BN, which was 2.2 eV too low. Three more were stopped unfinished.", "properties": {"electron barrier": {"bar": "missed, with an error in a change of substrate of 0.63 eV, against a bar of 0.40 and 1.31 for predicting no change", "least_change_taken_as_resolved": "0.65 eV"}, "hole barrier": {"bar": "missed, with an error in a change of substrate of 0.80 eV, against a bar of 0.40 and 1.71 for predicting no change", "least_change_taken_as_resolved": "0.8 eV"}}, "failed": {"a barrier's change between two metals on one substrate": "an error of 0.44 eV, against a bar of 0.40 and 0.38 for predicting no change", "work of separation": "an error in a change of 1.04 J/m², against a bar of 0.45 and 0.54 for predicting no change"}}, "known_limit": "Against measurements of liquid metals on crystals with a gap, this method's works of separation did worse than predicting no change. They are those of ideal, clean faces, and can be many times the measured ones, above all on diamond, SiC and nitrides. Our DFT code often warns that a k-mesh, which is shifted off Γ, lacks the crystal's symmetry. For 107 bulk crystals with that warning, the HSE06 gaps were within 0.1 eV of VASP's. Its effect on the slabs is untested.", "warnings": ["Nothing tests how far the two crystals would react in time, or whether this interface could be grown. Other faces, endings or oxygen contents can give very different values."], "substrate": {"formula": "HfO2", "space_group": "Fm-3m", "lattice_lengths_A": [5.038, 5.038, 5.038], "face": "(111)", "cells_in_the_ending": 1, "outer_planes_before_relaxing": "O, Hf at 0.7 Å, O at 1.5 Å, O at 2.9 Å", "on_the_relaxed_bare_face": "each element's outermost atom lies at a depth of 0.0 Å for O and 0.8 Å for Hf", "hse06_gap_eV": 5.43, "r2scan_rvv10_gap_without_spin_orbit_coupling_eV": 4.29, "spin_orbit_coupling_included": true, "bare_ionisation_energy_eV": 7.87, "bare_electron_affinity_eV": 2.43}, "film": {"formula": "ScPt3", "space_group": "Pm-3m", "lattice_lengths_A": [3.973, 3.973, 3.973], "face": "(111)", "cells_in_the_ending": 1, "outer_planes_before_relaxing": "ScPt₃, ScPt₃ at 2.3 Å", "on_the_relaxed_bare_face": "each element's outermost atom lies at a depth of 0.0 Å for Sc and 0.1 Å for Pt", "note": "The lattice lengths are the unstrained crystal's, and the bare levels the strained film's.", "bare_work_function_eV": 5.0}, "fit": "3 cells of ScPt₃(111) on 7 of HfO₂(111), with [11-2] along [2-31], in 76.9 Å² and 219 atoms; the film is strained by −3.2% and −3.2% in the plane and +2.6% along its normal", "values": {"electron_barrier_eV": 1.83, "hole_barrier_eV": 3.61, "work_of_separation_J_per_m2": 1.35, "shortest_distance_across_A": 2.0, "interface_dipole_eV": 0.74}, "standard_errors": {}, "definitions": {"electron_barrier_eV": "The substrate's conduction edge less the Fermi level.", "hole_barrier_eV": "The Fermi level less the substrate's valence edge.", "work_of_separation_J_per_m2": "The energy to part the interface into two relaxed slabs, with the film still strained.", "shortest_distance_across_A": "The shortest distance between an atom of the substrate and one of the film.", "interface_dipole_eV": "How far joining raises the film's levels against the substrate's, from where a common vacuum level puts them."}, "search": ["the learned potential PET-MAD, with D3's dispersion, relaxed 32 placings, and has a work of separation of 1.62 J/m² for this one", "HfO₂ ends, before relaxing and in one cell of its face, in O, Hf at 0.7 Å, O at 1.5 Å, O at 2.9 Å", "ScPt₃ ends, before relaxing and in one cell of its face, in ScPt₃, ScPt₃ at 2.3 Å"], "other_endings": [], "bonding": "shortest distance across 2.00 Å (Sc–O, the film's atom first); contacts within 1.17 times their covalent radii and 0.7 Å of both atoms' shortest: Sc–O 3.9 per nm² at 2.00 Å, Pt–Hf 7.8 per nm² at 2.96–3.50 Å", "structure": {"cell_A": [[-1.781, 9.255, 0.0], [-7.125, -6.17, 0.0], [0.0, 0.0, 48.0]], "symbols": "O Hf O O Hf O O Hf O O Hf O O Hf O O Hf O O Hf O O Hf O O Hf O O Hf O O Hf O O Hf O O Hf O O Hf O O Hf O O Hf O O Hf O O Hf O O Hf O O Hf O O Hf O O Hf O O Hf O O Hf O O Hf O O Hf O O Hf O O Hf O O Hf O O Hf O O Hf O O Hf O O Hf O O Hf O O Hf O O Hf O O Hf O O Hf O O Hf O O Hf O O Hf O O Hf O O Hf O O Hf O O Hf O O Hf O O Hf O O Hf O O Hf O Sc Pt Pt Pt Sc Pt Pt Pt Sc Pt Pt Pt Sc Pt Pt Pt Sc Pt Pt Pt Sc Pt Pt Pt Sc Pt Pt Pt Sc Pt Pt Pt Sc Pt Pt Pt Sc Pt Pt Pt Sc Pt Pt Pt Sc Pt Pt Pt Sc Pt Pt Pt Sc Pt Pt Pt Sc Pt Pt Pt Sc Pt Pt Pt Sc Pt Pt Pt Sc Pt Pt Pt", "substrate_atoms": 147, "positions_from_the_learned_potential_A": [[-5.34, -1.03, 7.44], [-5.35, -3.09, 8.24], [-3.56, -2.06, 8.97], [-5.34, -3.09, 10.37], [-3.57, -2.06, 11.11], [-5.34, -1.03, 11.84], [-3.56, -2.06, 13.31], [-5.34, -1.03, 14.04], [-5.34, -3.09, 14.76], [-5.34, -1.03, 16.22], [-5.34, -3.09, 16.94], [-3.56, -2.06, 17.67], [-5.34, -3.09, 19.13], [-3.56, -2.06, 19.85], [-5.34, -1.03, 20.58], [-3.53, -2.1, 22.11], [-5.36, -1.02, 22.74], [-5.3, -3.17, 23.58], [-5.33, -1.02, 24.84], [-5.22, -3.14, 25.66], [-3.55, -1.93, 26.46], [-7.12, 2.06, 7.44], [-7.13, -0.01, 8.24], [-5.34, 1.03, 8.97], [-7.12, -0.0, 10.37], [-5.35, 1.03, 11.11], [-7.12, 2.06, 11.84], [-5.34, 1.03, 13.31], [-7.12, 2.06, 14.04], [-7.12, 0.0, 14.76], [-7.12, 2.06, 16.22], [-7.12, 0.0, 16.94], [-5.34, 1.03, 17.67], [-7.12, 0.0, 19.13], [-5.34, 1.03, 19.85], [-7.12, 2.06, 20.58], [-5.4, 1.02, 22.12], [-7.16, 2.06, 22.77], [-7.26, -0.12, 23.6], [-7.23, 1.87, 25.07], [-6.97, -0.13, 25.76], [-5.24, 0.96, 26.46], [-3.56, 2.06, 7.44], [-3.57, -0.01, 8.24], [-1.78, 1.03, 8.97], [-3.56, -0.0, 10.37], [-1.79, 1.03, 11.11], [-3.56, 2.06, 11.84], [-1.78, 1.03, 13.31], [-3.56, 2.06, 14.04], [-3.56, 0.0, 14.76], [-3.56, 2.06, 16.22], [-3.56, 0.0, 16.94], [-1.78, 1.03, 17.67], [-3.56, 0.0, 19.13], [-1.78, 1.03, 19.85], [-3.56, 2.06, 20.58], [-1.76, 1.08, 22.12], [-3.55, 2.06, 22.74], [-3.56, 0.0, 23.45], [-3.56, 2.04, 24.84], [-3.56, 0.0, 25.57], [-1.89, 0.98, 26.46], [-5.34, 5.14, 7.44], [-5.35, 3.08, 8.24], [-3.56, 4.11, 8.97], [-5.34, 3.08, 10.37], [-3.57, 4.11, 11.11], [-5.34, 5.14, 11.84], [-3.56, 4.11, 13.31], [-5.34, 5.14, 14.04], [-5.34, 3.09, 14.76], [-5.34, 5.14, 16.22], [-5.34, 3.09, 16.94], [-3.56, 4.11, 17.67], [-5.34, 3.09, 19.13], [-3.56, 4.11, 19.85], [-5.34, 5.14, 20.58], [-3.61, 4.09, 22.04], [-5.33, 5.11, 22.77], [-5.44, 3.09, 23.58], [-5.12, 5.14, 25.07], [-5.46, 3.01, 25.66], [-3.81, 3.51, 26.77], [-7.12, -4.11, 7.44], [-1.78, 9.25, 8.24], [-7.12, 4.11, 8.97], [-1.78, 9.25, 10.37], [-7.13, 4.11, 11.11], [-7.12, -4.12, 11.84], [-7.12, 4.11, 13.31], [-7.12, -4.11, 14.04], [-0.0, 0.0, 14.76], [-7.12, -4.11, 16.22], [-0.0, 0.0, 16.94], [-7.12, 4.11, 17.67], [-0.0, 0.0, 19.13], [-7.12, 4.11, 19.85], [-7.12, -4.11, 20.58], [-7.12, 4.12, 22.05], [-7.11, -4.08, 22.77], [-7.07, -6.09, 23.57], [-7.23, -3.93, 25.06], [-7.13, -6.04, 25.65], [-7.13, 4.12, 26.2], [-1.78, 5.14, 7.44], [-1.78, 3.08, 8.24], [-7.12, -2.06, 8.97], [-1.78, 3.08, 10.37], [-7.13, -2.06, 11.11], [-1.78, 5.14, 11.84], [-7.12, -2.06, 13.31], [-1.78, 5.14, 14.04], [-1.78, 3.09, 14.76], [-1.78, 5.14, 16.22], [-1.78, 3.09, 16.94], [-7.12, -2.06, 17.67], [-1.78, 3.09, 19.13], [-7.12, -2.06, 19.85], [-1.78, 5.14, 20.58], [-7.08, -2.09, 22.04], [-1.78, 5.14, 22.67], [-1.82, 3.27, 23.6], [-1.78, 5.15, 25.64], [-1.98, 3.02, 25.76], [-6.48, -1.97, 26.77], [-1.78, -1.03, 7.44], [-3.57, 6.16, 8.24], [-1.78, 7.2, 8.97], [-3.56, 6.17, 10.37], [-1.79, 7.2, 11.11], [-1.78, -1.03, 11.84], [-1.78, 7.2, 13.31], [-1.78, -1.03, 14.04], [-3.56, 6.17, 14.76], [-1.78, -1.03, 16.22], [-3.56, 6.17, 16.94], [-1.78, 7.2, 17.67], [-3.56, 6.17, 19.13], [-1.78, 7.2, 19.85], [-1.78, -1.03, 20.58], [-1.78, 7.25, 22.04], [-1.78, -1.04, 22.74], [-3.39, 6.12, 23.59], [-1.79, -1.02, 24.84], [-3.52, 6.38, 25.76], [-2.18, 7.72, 26.78], [-7.13, 4.12, 40.56], [-3.58, 7.19, 40.47], [-4.44, -2.57, 40.47], [-4.46, 4.65, 40.47], [-4.75, 6.18, 38.18], [-8.31, 3.09, 38.13], [-5.65, 3.61, 38.13], [-5.64, -3.6, 38.13], [-5.94, -2.05, 35.81], [-5.94, 5.15, 35.81], [-6.83, -4.62, 35.81], [-3.27, -1.54, 35.81], [-7.13, 4.12, 33.46], [-3.57, 7.2, 33.46], [-4.45, -2.57, 33.46], [-4.46, 4.63, 33.46], [-4.76, 6.18, 31.08], [-8.32, 3.08, 31.17], [-5.64, 3.6, 31.17], [-5.65, -3.59, 31.17], [-6.01, -2.04, 28.74], [-5.97, 5.17, 28.85], [-6.84, -4.67, 28.85], [-3.3, -1.54, 28.71], [-1.78, 5.15, 40.56], [-5.36, 2.05, 40.47], [-8.0, 1.54, 40.47], [-6.24, -0.49, 40.47], [-6.53, 1.03, 38.18], [-2.97, 4.12, 38.13], [-7.43, -1.54, 38.13], [-2.08, 6.69, 38.13], [-2.38, 8.23, 35.81], [-7.72, 0.0, 35.81], [-3.27, 5.66, 35.81], [-6.83, 2.57, 35.81], [-1.78, 5.15, 33.46], [-5.35, 2.06, 33.46], [-8.02, 1.55, 33.46], [-6.24, -0.51, 33.46], [-6.52, 1.04, 31.08], [-2.96, 4.11, 31.17], [-7.43, -1.53, 31.17], [-2.09, 6.68, 31.17], [-2.35, 8.16, 28.74], [-7.7, 0.02, 28.81], [-3.29, 5.67, 28.82], [-6.79, 2.59, 28.85], [-3.57, 0.0, 40.56], [-7.14, -3.09, 40.47], [-2.66, 2.57, 40.47], [-0.9, 0.54, 40.47], [-1.19, 2.06, 38.18], [-4.75, -1.02, 38.13], [-2.08, -0.51, 38.13], [-3.86, 1.55, 38.13], [-4.16, 3.09, 35.81], [-2.38, 1.03, 35.81], [-5.05, 0.52, 35.81], [-1.49, 3.6, 35.81], [-3.56, 0.0, 33.46], [-7.13, -3.08, 33.46], [-2.67, 2.57, 33.46], [-0.89, 0.52, 33.46], [-1.19, 2.05, 31.08], [-4.76, -1.01, 31.08], [-2.09, -0.53, 31.08], [-3.84, 1.54, 31.08], [-4.12, 3.14, 28.74], [-2.36, 1.0, 28.71], [-5.03, 0.55, 28.71], [-1.48, 3.58, 28.82]], "relaxed_positions_A": [[-5.34, -1.03, 7.44], [-5.35, -3.09, 8.24], [-3.56, -2.06, 8.97], [-5.34, -3.09, 10.37], [-3.57, -2.06, 11.11], [-5.34, -1.03, 11.84], [-3.56, -2.06, 13.31], [-5.34, -1.03, 14.04], [-5.34, -3.09, 14.76], [-5.34, -1.03, 16.22], [-5.34, -3.09, 16.94], [-3.56, -2.06, 17.67], [-5.34, -3.09, 19.13], [-3.56, -2.06, 19.85], [-5.34, -1.03, 20.58], [-3.55, -2.09, 22.09], [-5.39, -1.0, 22.76], [-5.29, -3.19, 23.58], [-5.4, -1.02, 24.83], [-5.2, -3.14, 25.66], [-3.57, -1.9, 26.4], [-7.12, 2.06, 7.44], [-7.13, -0.01, 8.24], [-5.34, 1.03, 8.97], [-7.12, -0.0, 10.37], [-5.35, 1.03, 11.11], [-7.12, 2.06, 11.84], [-5.34, 1.03, 13.31], [-7.12, 2.06, 14.04], [-7.12, 0.0, 14.76], [-7.12, 2.06, 16.22], [-7.12, 0.0, 16.94], [-5.34, 1.03, 17.67], [-7.12, 0.0, 19.13], [-5.34, 1.03, 19.85], [-7.12, 2.06, 20.58], [-5.38, 1.03, 22.09], [-7.17, 2.04, 22.81], [-7.25, -0.08, 23.51], [-7.25, 1.85, 25.08], [-6.97, -0.12, 25.9], [-5.2, 0.96, 26.4], [-3.56, 2.06, 7.44], [-3.57, -0.01, 8.24], [-1.78, 1.03, 8.97], [-3.56, -0.0, 10.37], [-1.79, 1.03, 11.11], [-3.56, 2.06, 11.84], [-1.78, 1.03, 13.31], [-3.56, 2.06, 14.04], [-3.56, 0.0, 14.76], [-3.56, 2.06, 16.22], [-3.56, 0.0, 16.94], [-1.78, 1.03, 17.67], [-3.56, 0.0, 19.13], [-1.78, 1.03, 19.85], [-3.56, 2.06, 20.58], [-1.76, 1.06, 22.09], [-3.52, 2.08, 22.76], [-3.56, -0.0, 23.46], [-3.53, 2.1, 24.83], [-3.56, -0.0, 25.55], [-1.91, 0.94, 26.41], [-5.34, 5.14, 7.44], [-5.35, 3.08, 8.24], [-3.56, 4.11, 8.97], [-5.34, 3.08, 10.37], [-3.57, 4.11, 11.11], [-5.34, 5.14, 11.84], [-3.56, 4.11, 13.31], [-5.34, 5.14, 14.04], [-5.34, 3.09, 14.76], [-5.34, 5.14, 16.22], [-5.34, 3.09, 16.94], [-3.56, 4.11, 17.67], [-5.34, 3.09, 19.13], [-3.56, 4.11, 19.85], [-5.34, 5.14, 20.58], [-3.62, 4.07, 22.02], [-5.31, 5.12, 22.81], [-5.46, 3.09, 23.58], [-5.1, 5.14, 25.08], [-5.46, 2.99, 25.67], [-3.84, 3.48, 26.79], [-7.12, -4.11, 7.44], [-1.78, 9.25, 8.24], [-7.12, 4.11, 8.97], [-1.78, 9.25, 10.37], [-7.13, 4.11, 11.11], [-7.12, -4.12, 11.84], [-7.12, 4.11, 13.31], [-7.12, -4.11, 14.04], [0.0, 0.0, 14.76], [-7.12, -4.11, 16.22], [0.0, 0.0, 16.94], [-7.12, 4.11, 17.67], [0.0, 0.0, 19.13], [-7.12, 4.11, 19.85], [-7.12, -4.11, 20.58], [-7.12, 4.11, 22.01], [-7.12, -4.07, 22.81], [-7.06, -6.07, 23.58], [-7.25, -3.9, 25.08], [-7.15, -6.02, 25.66], [-7.12, 4.11, 26.17], [-1.78, 5.14, 7.44], [-1.78, 3.08, 8.24], [-7.12, -2.06, 8.97], [-1.78, 3.08, 10.37], [-7.13, -2.06, 11.11], [-1.78, 5.14, 11.84], [-7.12, -2.06, 13.31], [-1.78, 5.14, 14.04], [-1.78, 3.09, 14.76], [-1.78, 5.14, 16.22], [-1.78, 3.09, 16.94], [-7.12, -2.06, 17.67], [-1.78, 3.09, 19.13], [-7.12, -2.06, 19.85], [-1.78, 5.14, 20.58], [-7.05, -2.09, 22.01], [-1.78, 5.14, 22.71], [-1.78, 3.24, 23.51], [-1.78, 5.14, 25.59], [-1.97, 3.01, 25.9], [-6.44, -1.98, 26.8], [-1.78, -1.03, 7.44], [-3.57, 6.16, 8.24], [-1.78, 7.2, 8.97], [-3.56, 6.17, 10.37], [-1.79, 7.2, 11.11], [-1.78, -1.03, 11.84], [-1.78, 7.2, 13.31], [-1.78, -1.03, 14.04], [-3.56, 6.17, 14.76], [-1.78, -1.03, 16.22], [-3.56, 6.17, 16.94], [-1.78, 7.2, 17.67], [-3.56, 6.17, 19.13], [-1.78, 7.2, 19.85], [-1.78, -1.03, 20.58], [-1.79, 7.28, 22.01], [-1.79, -1.08, 22.76], [-3.43, 6.1, 23.51], [-1.76, -1.08, 24.83], [-3.53, 6.37, 25.91], [-2.2, 7.77, 26.8], [-7.11, 4.12, 40.61], [-3.56, 7.2, 40.52], [-4.42, -2.57, 40.52], [-4.44, 4.65, 40.52], [-4.73, 6.18, 38.23], [-8.3, 3.1, 38.19], [-5.63, 3.61, 38.19], [-5.63, -3.59, 38.19], [-5.92, -2.05, 35.86], [-5.92, 5.15, 35.86], [-6.81, -4.62, 35.86], [-3.25, -1.54, 35.86], [-7.11, 4.12, 33.51], [-3.55, 7.21, 33.51], [-4.44, -2.56, 33.51], [-4.44, 4.63, 33.51], [-4.74, 6.18, 31.13], [-8.3, 3.08, 31.2], [-5.62, 3.61, 31.2], [-5.64, -3.59, 31.21], [-5.99, -2.04, 28.75], [-5.95, 5.18, 28.88], [-6.83, -4.66, 28.87], [-3.28, -1.54, 28.85], [-1.77, 5.15, 40.61], [-5.34, 2.05, 40.52], [-7.98, 1.54, 40.52], [-6.22, -0.49, 40.52], [-6.52, 1.04, 38.23], [-2.95, 4.12, 38.19], [-7.41, -1.53, 38.19], [-2.06, 6.69, 38.19], [-2.36, 8.23, 35.86], [-7.71, 0.01, 35.86], [-3.25, 5.66, 35.86], [-6.81, 2.58, 35.86], [-1.77, 5.15, 33.51], [-5.33, 2.06, 33.51], [-8.0, 1.55, 33.51], [-6.22, -0.51, 33.51], [-6.52, 1.04, 31.13], [-2.95, 4.14, 31.19], [-7.42, -1.53, 31.18], [-2.06, 6.68, 31.19], [-2.34, 8.17, 28.75], [-7.69, 0.02, 28.78], [-3.27, 5.67, 28.78], [-6.78, 2.58, 28.87], [-3.55, 0.01, 40.61], [-7.13, -3.09, 40.52], [-2.64, 2.57, 40.52], [-0.88, 0.54, 40.52], [-1.17, 2.06, 38.23], [-4.73, -1.02, 38.19], [-2.07, -0.5, 38.19], [-3.84, 1.55, 38.19], [-4.14, 3.09, 35.86], [-2.36, 1.04, 35.86], [-5.03, 0.52, 35.86], [-1.47, 3.6, 35.86], [-3.55, 0.01, 33.51], [-7.11, -3.08, 33.51], [-2.66, 2.58, 33.51], [-0.88, 0.52, 33.51], [-1.17, 2.06, 31.13], [-4.75, -1.01, 31.15], [-2.06, -0.53, 31.16], [-3.83, 1.56, 31.14], [-4.11, 3.15, 28.75], [-2.35, 1.02, 28.85], [-5.02, 0.55, 28.83], [-1.48, 3.58, 28.79]], "largest_force_eV_per_A": 0.073}, "run_times": ["structure search with the learned potential PET-MAD and D3 (219 atoms): 380 s on 16 vCPUs (Intel Xeon).", "r²SCAN+rVV10 potentials and edges of a bulk crystal in our DFT code (3 atoms): 7 s on 16 vCPUs (Intel Xeon).", "HSE06 band edges of a bulk crystal in our DFT code (3 atoms): 8 s on 16 vCPUs (Intel Xeon).", "r²SCAN+rVV10 relaxation of a slab in our DFT code, 3 runs (72 to 219 atoms): 64 to 3,291 s each on 16 vCPUs (AMD EPYC, Intel Xeon).", "r²SCAN+rVV10 single point of a slab in our DFT code (219 atoms): 666 s on 60 vCPUs (Intel Xeon).", "r²SCAN+rVV10 single point of a slab in our DFT code, 2 runs (72 to 147 atoms): 192 to 313 s each on 16 vCPUs (AMD EPYC, Intel Xeon)."]}